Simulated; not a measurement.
{"formula": "ZrWIr6", "space_group": "P-6m2", "property": "plasma frequency and Fermi velocity", "method": {"name": "r²SCAN", "program": "The DFT code and BoltzTraP2 26.3.1", "known_error": "In our tests on 28 metals, its plasma frequencies missed the measured ones by 13% in the median and were mostly too high, most of all in the magnets Fe and FeSn, at 1.7 and 2.6 times the measured."}, "notes": ["BoltzTraP2 interpolated the bands from 152 irreducible k-points. The sums over the Fermi surface are at 300 K, without spin–orbit coupling. The plasma frequency is Drude's, unscreened. All electrons are taken to have one mean free path λ, which isn't calculated. Correlations that make electrons heavier are left out."], "values": {"plasma_frequency_eV": 4.91, "rms_fermi_velocity_1e5_m_per_s": 5.98, "resistivity_times_mean_free_path_1e-16_ohm_m2": 12.8, "lowest_plasma_frequency_eV": 4.66, "highest_plasma_frequency_eV": 5.38, "resistivity_times_mean_free_path_along_best_axis_1e-16_ohm_m2": 10.1, "resistivity_times_mean_free_path_along_worst_axis_1e-16_ohm_m2": 14.7}, "structure": {"cell": {"a": 5.56, "c": 4.466}, "sites": [["Zr", "1a", 0, 0, 0], ["W", "1d", "1/3", "2/3", 0.5], ["Ir", "3j", 0.5001, 0.4999, 0], ["Ir", "3k", 0.8269, 0.1731, 0.5]], "relaxed_in": "r²SCAN", "starting_structure": "a guess, made by putting other elements into another crystal's structure, and relaxing or resizing it with learned potentials"}, "ground_state": {"method": "r²SCAN", "program": "dft", "energy_above_hull_meV_per_atom": 0, "magnetic_order": "none"}, "notes_on_the_results": {"notes": ["The plasma frequency is 4.66 eV in the ab plane and 5.38 along c, with a root mean square of 4.91. On their own k-mesh, these sums have 0.39 states per eV and atom at the Fermi level.", "The resistivity times λ is 14.7 × 10⁻¹⁶ Ω m² in the ab plane and 10.1 along c, with a harmonic mean of 12.8."]}, "run_times": {"this_property": ["r²SCAN single point with band energies, 2 runs (8 atoms, 441 k-points): 24 s (bands at 72 k-points) and 34 s (bands at 152 k-points) on 4 vCPUs (AMD EPYC).", "r²SCAN single point with band energies (8 atoms, 441 k-points, bands at 320 k-points): 17 s on 16 vCPUs (AMD EPYC).", "BoltzTraP2, band interpolation and Boltzmann transport, 2 runs (8 atoms, 7 bands): 9 s (72 irreducible k-points) and 10 s (152 irreducible k-points) on 4 vCPUs (Intel Xeon).", "Together these used 9.7 vCPU-minutes."]}}